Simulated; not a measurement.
{"material": "MgNi2In", "structure_type": "space group Fm-3m", "space_group": "Fm-3m (225)", "method": "Plane-wave PAW DFT, on a perfect, fully ordered crystal. r²SCAN, PBEsol and RPBE each relaxed it at 0 K within its space group, and searched its primitive cell for a lower electronic or magnetic state. Each keeps its own lattice. The main method is r²SCAN, whose lattice and moments any further method takes, with no such search. Spin–orbit coupling is left out unless it's named. The values are thermal means at 295 K over the interpolated bands' Fermi surface, of both spins. ρλ is the resistivity times the mean free path if every state has the same path, and at equal specularity and reflection a lower one usually means that walls and grain boundaries cost less. Its mean is that of the mean conductivity. The ballistic conductance is per area of the named plane. Sheets are counted in the double-zone scheme where the space group sticks bands together. A separate HSE06 run did search for a lower state, and the doubts give its result. These values have no lab check of their own.", "conventional_cell_by_method": {"r²SCAN": {"a_A": 6.1188}, "PBEsol": {"a_A": 6.0974}, "RPBE": {"a_A": 6.2607}}, "primitive_cell_in_r²SCAN": {"vectors_A": [[0.0, 3.0594, 3.0594], [3.0594, 0.0, 3.0594], [3.0594, 3.0594, 0.0]], "fractional_sites": [["Mg", 0.0, 0.0, 0.0], ["Ni", 0.25, 0.25, 0.25], ["Ni", 0.75, 0.75, 0.75], ["In", 0.5, 0.5, 0.5]]}, "doubts": ["Some of these results are doubtful; see the notes after them."], "by_method": {"r²SCAN": {"rho_lambda_1e-16_ohm_m2": 7.57, "ballistic_conductance_1e15_S_m2": {"(001)": 0.962, "(110)": 0.987, "(111)": 1.03, "mean over all planes": 0.991}, "area_of_both_spins_per_A2": 40.4, "mean_speed_1e5_m_s": 6.76, "states_per_eV_and_atom": 0.558}, "PBEsol": {"rho_lambda_1e-16_ohm_m2": 7.48, "ballistic_conductance_1e15_S_m2": {"(001)": 0.979, "(110)": 0.998, "(111)": 1.04, "mean over all planes": 1.0}, "area_of_both_spins_per_A2": 40.9, "mean_speed_1e5_m_s": 6.68, "states_per_eV_and_atom": 0.559}, "RPBE": {"rho_lambda_1e-16_ohm_m2": 7.89, "ballistic_conductance_1e15_S_m2": {"(001)": 0.931, "(110)": 0.946, "(111)": 0.983, "mean over all planes": 0.951}, "area_of_both_spins_per_A2": 38.8, "mean_speed_1e5_m_s": 6.32, "states_per_eV_and_atom": 0.61}, "r²SCAN with spin–orbit coupling": {"rho_lambda_1e-16_ohm_m2": 7.65, "ballistic_conductance_1e15_S_m2": {"(001)": 0.952, "(110)": 0.976, "(111)": 1.02, "mean over all planes": 0.981}, "area_of_both_spins_per_A2": 40.0, "mean_speed_1e5_m_s": 6.64, "states_per_eV_and_atom": 0.561}, "LAK": {"rho_lambda_1e-16_ohm_m2": 7.66, "ballistic_conductance_1e15_S_m2": {"(001)": 0.94, "(110)": 0.976, "(111)": 1.02, "mean over all planes": 0.979}, "area_of_both_spins_per_A2": 39.9, "mean_speed_1e5_m_s": 6.45, "states_per_eV_and_atom": 0.589}, "TASK": {"rho_lambda_1e-16_ohm_m2": 7.59, "ballistic_conductance_1e15_S_m2": {"(001)": 0.959, "(110)": 0.985, "(111)": 1.02, "mean over all planes": 0.988}, "area_of_both_spins_per_A2": 40.3, "mean_speed_1e5_m_s": 7.16, "states_per_eV_and_atom": 0.524}, "HSE06": {"rho_lambda_1e-16_ohm_m2": 7.6, "ballistic_conductance_1e15_S_m2": {"(001)": 0.961, "(110)": 0.979, "(111)": 1.02, "mean over all planes": 0.987}, "area_of_both_spins_per_A2": 40.2, "mean_speed_1e5_m_s": 9.27, "states_per_eV_and_atom": 0.396}}, "mean_rho_lambda": {"range_across_methods_as_percent_of_their_mean": 5.3, "over_copper's_in_the_same_functional": {"r²SCAN": 1.15, "PBEsol": 1.15, "RPBE": 1.14, "r²SCAN with spin–orbit coupling": 1.16, "LAK": 1.16, "TASK": 1.16, "HSE06": 1.15}}, "sheets_in_r²SCAN_at_0_K_with_at_least_1_percent_of_the_area": [{"copies": 1, "form": "open", "percent_of_the_area": 49.0, "mean_speed_1e5_m_s": 6.37}, {"copies": 1, "form": "open", "percent_of_the_area": 31.0, "mean_speed_1e5_m_s": 5.42}, {"copies": 1, "form": "closed, around holes", "percent_of_the_area": 20.0, "mean_speed_1e5_m_s": 9.8}], "percent_of_the_projected_states_within_0.1_eV_of_the_Fermi_level_in_r²SCAN": {"Mg s": 2, "Mg p": 1, "Ni s": 6, "Ni p": 3, "Ni d": 64, "In s": 3, "In p": 21}, "notes_on_the_results": {"doubts": ["In HSE06 the program warned of a possible lower state, with a gap or unpaired spins, though true metals can get that warning too. A search of the primitive cell found one 19 meV an atom lower, with moments of up to 0.61 µB. All other HSE06 values here are of the higher state. In HSE06 the lower one's mean ρλ is 14.1e-16 Ω m², or 1.86 times the higher one's. Hybrids tend to overstate metals' magnetism, and no finer mesh was tried, so the real crystal may have no such state."]}, "run_times": ["r²SCAN relaxation of the crystal, with a search for lower electronic states, in the DFT code (4 atoms): 42 s on 32 vCPUs (Intel Xeon).", "PBEsol relaxation of the crystal, with a search for lower electronic states, in the DFT code (4 atoms): 29 s on 32 vCPUs (Intel Xeon).", "RPBE relaxation of the crystal, with a search for lower electronic states, in the DFT code (4 atoms): 17 s on 32 vCPUs (AMD EPYC).", "r²SCAN Fermi surface, in the DFT code (4 atoms): 11 s on 16 vCPUs (Intel Xeon 6975P-C).", "PBEsol Fermi surface, in the DFT code (4 atoms): 7 s on 16 vCPUs (Intel Xeon 6975P-C).", "RPBE Fermi surface, in the DFT code (4 atoms): 17 s on 16 vCPUs (Intel Xeon).", "r²SCAN with spin–orbit coupling Fermi surface, in the DFT code (4 atoms): 23 s on 16 vCPUs (AMD EPYC 9755).", "LAK Fermi surface, in the DFT code (4 atoms): 9 s on 16 vCPUs (Intel Xeon 6975P-C).", "TASK Fermi surface, in the DFT code (4 atoms): 9 s on 16 vCPUs (Intel Xeon).", "HSE06 Fermi surface, in the DFT code (4 atoms): 15 s on 16 vCPUs (Intel Xeon 6975P-C).", "HSE06 Fermi surface after a search for lower electronic states, in the DFT code (4 atoms): 403 s on 16 vCPUs (AMD EPYC 9755)."]}